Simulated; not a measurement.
{"material": "amorphous Al₆₃Si₂₃Sr₁₄ oxide", "family": "silicate, aluminate and oxynitride glasses", "design": {"Al": 63, "Mg": 0, "Sr": 14, "La": 0, "Y": 0, "Sc": 0, "Ta": 0, "Ti": 0, "nitrogen": 0}, "nominal_atomic_percent": {"Al": 24.75, "Si": 9.04, "Sr": 5.5, "O": 60.71}, "method": "One small cell of this glass, which a learned potential quenched from the melt. r²SCAN in the DFT code relaxed the atoms without spin, in a cell whose volume the potential had set, and HSE06 was run on the result. A gap lies between a cell's highest filled and lowest empty levels at Γ, so tail and defect states count. The formation energy is from the elements' crystals and O₂ and N₂ molecules, with no correction. The quench is many orders of magnitude faster than any real melt's, and the glass has no hydrogen or pores, so a deposited film may be denser or lighter. This composition may crystallise or unmix when it is really melted.", "check_against_measurements": "None of these values has been checked against measurements.", "atoms_in_the_cell": {"Al": 20, "O": 49, "Si": 7, "Sr": 5}, "shows_crystalline_order": false, "formation_energy_ev_per_atom": -3.138, "r2scan_gap_ev": 3.994, "hse06_gap_ev": 5.023, "relaxation": {"converged": true, "steps": 14, "energy_change_ev": -0.118, "largest_force_left_ev_per_angstrom": 0.014}, "structure_from_the_learned_potential": {"cubic_cell_side_angstrom": 10.241, "positions_angstrom": {"Al": [[10.145, 1.104, 7.287], [2.208, 6.723, 1.909], [9.58, 2.879, 9.695], [9.14, 8.725, 3.462], [4.861, 9.901, 9.922], [5.49, 5.135, 7.296], [4.806, 8.59, 2.829], [2.627, 6.006, 8.957], [7.325, 3.89, 2.248], [2.688, 1.937, 9.844], [5.307, 5.603, 4.121], [1.23, 3.073, 1.596], [7.565, 6.511, 2.963], [1.867, 7.989, 4.272], [7.406, 9.421, 1.32], [4.923, 2.018, 7.587], [9.648, 5.789, 0.758], [4.25, 3.219, 2.447], [1.498, 8.389, 6.952], [7.487, 0.462, 8.676]], "O": [[0.955, 2.101, 9.877], [4.288, 1.825, 3.624], [6.855, 5.709, 8.326], [0.134, 4.195, 0.762], [8.421, 2.38, 0.759], [1.894, 7.51, 8.387], [1.636, 3.545, 3.316], [5.595, 9.422, 1.392], [3.013, 6.133, 0.484], [0.627, 7.353, 5.782], [0.602, 9.062, 3.646], [8.942, 6.84, 4.116], [4.034, 4.652, 3.462], [8.072, 9.171, 4.745], [3.091, 8.105, 2.744], [8.79, 5.951, 6.699], [5.76, 3.538, 1.617], [8.943, 1.491, 8.515], [5.814, 3.418, 7.052], [0.184, 4.837, 5.052], [4.466, 1.004, 6.2], [5.134, 8.435, 9.092], [8.334, 2.788, 3.218], [3.292, 2.614, 8.188], [2.558, 4.153, 5.803], [2.685, 8.724, 5.673], [1.928, 6.191, 3.728], [6.946, 4.946, 3.768], [5.372, 6.062, 5.8], [7.277, 10.018, 7.061], [2.982, 2.845, 1.157], [5.047, 9.595, 4.227], [1.052, 2.352, 6.834], [4.215, 5.652, 8.333], [7.942, 9.606, 9.944], [9.183, 1.153, 5.768], [0.581, 9.765, 7.512], [6.712, 1.267, 4.931], [5.74, 7.046, 3.03], [8.938, 4.051, 8.52], [8.443, 0.187, 2.362], [5.76, 1.031, 8.906], [0.548, 6.977, 1.375], [1.658, 4.656, 8.301], [8.088, 8.025, 2.137], [3.29, 0.348, 10.024], [9.177, 6.512, 9.421], [0.336, 1.662, 2.262], [8.058, 5.425, 1.572]], "Si": [[1.754, 4.682, 4.435], [5.106, 0.915, 4.691], [7.832, 0.227, 5.607], [8.472, 5.57, 8.292], [2.112, 3.51, 7.287], [9.737, 6.276, 5.424], [8.964, 1.723, 2.161]], "Sr": [[5.497, 6.374, 0.052], [1.592, 1.132, 4.387], [8.038, 3.452, 5.632], [0.245, 8.829, 9.86], [5.001, 8.433, 6.715]]}}, "structure_relaxed_by_dft": {"cubic_cell_side_angstrom": 10.241, "positions_angstrom": {"Al": [[10.166, 1.072, 7.274], [2.176, 6.801, 1.865], [9.561, 2.855, 9.683], [9.139, 8.672, 3.523], [4.853, 9.907, 9.891], [5.476, 5.122, 7.297], [4.786, 8.614, 2.814], [2.628, 5.993, 8.957], [7.236, 3.943, 2.296], [2.701, 1.946, 9.841], [5.244, 5.619, 4.167], [1.205, 3.047, 1.549], [7.532, 6.515, 3.017], [1.872, 8.002, 4.268], [7.393, 9.444, 1.358], [4.945, 2.018, 7.593], [9.608, 5.789, 0.775], [4.144, 3.232, 2.498], [1.541, 8.37, 6.939], [7.495, 0.472, 8.71]], "O": [[0.965, 2.134, 9.933], [4.297, 1.855, 3.663], [6.886, 5.741, 8.237], [0.088, 4.199, 0.779], [8.391, 2.338, 0.718], [1.896, 7.494, 8.386], [1.714, 3.485, 3.271], [5.586, 9.401, 1.369], [3.004, 6.177, 0.481], [0.67, 7.36, 5.741], [0.587, 9.075, 3.66], [8.975, 6.79, 4.126], [3.869, 4.647, 3.639], [8.062, 9.135, 4.796], [3.059, 8.19, 2.697], [8.897, 5.858, 6.66], [5.647, 3.659, 1.726], [8.987, 1.445, 8.52], [5.83, 3.413, 7.023], [0.385, 4.828, 4.992], [4.508, 0.98, 6.22], [5.108, 8.463, 9.034], [8.282, 2.83, 3.182], [3.311, 2.609, 8.191], [2.661, 4.091, 5.819], [2.722, 8.716, 5.656], [1.968, 6.232, 3.658], [6.88, 4.963, 3.825], [5.291, 6.081, 5.827], [7.292, 10.047, 7.084], [2.978, 2.856, 1.145], [5.053, 9.619, 4.207], [1.074, 2.326, 6.848], [4.229, 5.603, 8.379], [7.929, 9.595, 9.973], [9.204, 1.134, 5.749], [0.612, 9.744, 7.49], [6.731, 1.256, 4.929], [5.678, 7.041, 3.067], [8.901, 4.011, 8.51], [8.369, 0.234, 2.411], [5.772, 1.041, 8.925], [0.503, 7.01, 1.352], [1.665, 4.648, 8.276], [8.048, 8.04, 2.202], [3.29, 0.355, 10.023], [9.172, 6.47, 9.407], [0.28, 1.671, 2.268], [8.004, 5.451, 1.603]], "Si": [[2.047, 4.661, 4.345], [5.115, 0.924, 4.705], [7.842, 0.219, 5.62], [8.495, 5.54, 8.25], [2.131, 3.497, 7.273], [9.86, 6.197, 5.391], [8.91, 1.745, 2.141]], "Sr": [[5.519, 6.432, 0.005], [1.532, 1.144, 4.365], [8.044, 3.44, 5.617], [0.22, 8.795, 9.804], [5.073, 8.452, 6.677]]}}, "run_times": ["a learned potential's quench at 7 K/ps in LAMMPS, 4 melts to a run, 4 runs (397 to 402 atoms): 3,477 to 3,517 s each on 4 vCPUs (AMD EPYC).", "a learned potential's quench of 6 small cells in LAMMPS (79 atoms): 231 s on 4 vCPUs (AMD EPYC).", "r²SCAN relaxation, 6 runs (79 to 82 atoms): 19 to 136 s each on 16 vCPUs (AMD EPYC, Intel Xeon).", "r²SCAN single point, 6 runs (79 to 82 atoms): 5 to 24 s each on 16 vCPUs (AMD EPYC, Intel Xeon).", "HSE06 single point, 6 runs (79 to 82 atoms): 10 to 67 s each on 16 vCPUs (AMD EPYC, Intel Xeon)."]}